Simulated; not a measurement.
{"property": "energy of slip along a plane", "host": "GaAs", "host_structure": "zinc-blende", "slip": "slip by 1/6[1 1 -2] on (1 1 1), in the glide set", "condition": "10×10²⁰ free holes per cm³", "series": ["The slip by 1/6[1 1 -2] on (1 1 1), in the glide set in zinc-blende GaAs, by free carriers"], "definition": "It's the generalised stacking-fault energy: the excess over the perfect crystal, for each unit of area, as the crystal above a plane slips on that below. Its highest value is the unstable fault energy, and isn't a dislocation's Peierls barrier. On the straight path the atoms and the cell relax only along the normal. No atom relaxes along the vector, and the plane keeps its smallest cell, so a lower route may exist. The carriers have a uniform background of opposite charge in place of dopants, in the neutral crystal's lattice. The smearing weakens their binding, and a deep level can draw only on the carriers of this short cell.", "method": "r²SCAN, with plane waves and PAW, in a leaning periodic cell of 14 atoms with no vacuum, and one slip plane in its 23 Å. The learned potential PET-MAD mapped 99 shifts, up to 0.8 Å to either side of the straight path, in the unstrained neutral crystal. It found no route over 4% lower, and r²SCAN's top fell by under 2% when it was shaken and freed sideways. The plane waves faded out smoothly about a cutoff of 390 eV, with Gaussian smearing of 0.1 eV, and energies are taken to zero width. It was relaxed on 9×9×1 (generalised) k-points, and its energy is on 20×20×2 (generalised). The DFT code's search for lower electronic states ran on each final structure, and included magnetic ones. HSE06, PBEsol and LDA repeated the highest points and the end as single points on r²SCAN's structures, at 300, 300 and 300 eV. The structures were scaled by 0.999 for PBEsol and 0.989 for LDA, which brings the pure host to that functional's own volume. HSE06 took the coarser mesh, and its energies add r²SCAN's change from that to the finer one. There is no spin–orbit coupling, and no vibration or temperature. Neighbours are listed out to 2.99 Å, or to 1.22 times the nearest one's distance if that is more.", "known_errors": "The energy of slip hasn't been checked against measurements. Cells half as long again moved six curves' tops by 0.3% on average. A search on a wider grid, with about four times the points, found no lower unbroken path for any of 20 curves drawn at random. The effect of strain or of carriers hasn't been checked against measurements.", "geometry_r2SCAN": {"vector_in_the_printed_cells_ang": [2.004, 1.157, 0.0], "its_length_ang": 2.314, "gap_between_the_atomic_planes_ang": 0.818}, "straight_path": {"highest_energy_mJ_per_m2": {"r2SCAN": 1062, "HSE06": 1035, "PBEsol": 1041, "LDA": 1104}, "agreement": "The methods agree on the sign. They span 69, or 7% of their mean size.", "its_share_of_the_vector": 0.5, "steepest_slope_r2SCAN_GPa": 14.97, "curve_r2SCAN": {"share_of_the_vector": [0.1, 0.2, 0.3, 0.4, 0.5, 0.6, 0.7, 0.8, 0.9, 1.0], "energy_mJ_per_m2": [190, 529, 818, 999, 1062, 1010, 839, 560, 233, 50.4], "restoring_stress_GPa": [13.59, 14.48, 10.49, 5.31, 0.24, -4.84, -10.04, -13.98, -13.09, 0.0], "expansion_along_the_normal_ang": [0.08, 0.16, 0.23, 0.28, 0.3, 0.28, 0.24, 0.17, 0.1, 0.06], "shortest_distance_across_the_plane_ang": ["As–Ga 2.38", "As–Ga 2.35", "As–Ga 2.34", "As–Ga 2.34", "As–Ga 2.34", "As–Ga 2.34", "As–Ga 2.35", "As–Ga 2.36", "As–Ga 2.38", "As–Ga 2.46"]}, "at_the_highest_point_r2SCAN": {"on_the_coarser_mesh_mJ_per_m2": 1062, "nearest_inequivalent_atoms": [{"element": "As", "height_ang": -3.86, "neighbours_ang": "3 Ga at 2.446, 1 Ga at 2.471", "bader_charge_e": -0.73}, {"element": "Ga", "height_ang": -3.06, "neighbours_ang": "3 As at 2.446, 1 As at 2.458", "bader_charge_e": 0.8}, {"element": "As", "height_ang": -0.61, "neighbours_ang": "2 Ga at 2.342, 1 Ga at 2.458", "bader_charge_e": -0.71}, {"element": "Ga", "height_ang": 0.61, "neighbours_ang": "2 As at 2.342, 1 As at 2.408", "bader_charge_e": 0.75}, {"element": "As", "height_ang": 3.01, "neighbours_ang": "1 Ga at 2.408, 3 Ga at 2.458", "bader_charge_e": -0.74}, {"element": "Ga", "height_ang": 3.84, "neighbours_ang": "1 As at 2.434, 3 As at 2.458", "bader_charge_e": 0.79}], "cell_ang": [[4.008, 0.0, 0.0], [2.004, 3.471, 0.0], [-1.002, 1.735, 23.204]], "atoms_ang": ["Ga 2.004 1.157 0.299", "As 2.004 1.157 2.758", "Ga 4.008 2.314 3.559", "As 4.008 2.314 6.030", "Ga 2.004 3.471 6.824", "As 2.004 3.471 9.282", "Ga 3.006 1.735 10.494", "As 3.006 1.735 12.902", "Ga 1.002 2.892 13.731", "As 1.002 2.892 16.165", "Ga 3.006 4.049 16.987", "As 3.006 4.049 19.429", "Ga 3.006 1.735 20.243", "As 3.006 1.735 22.694"]}}, "energy_at_the_straight_path's_end_mJ_per_m2": {"r2SCAN": 50.4, "HSE06": 40.1, "PBEsol": 46.1, "LDA": 48.9}, "perfect_crystal_r2SCAN": {"space_group": "F-43m (216)", "unstrained_cell_to_which_the_indices_refer": {"a_ang": 5.668, "b_ang": 5.668, "c_ang": 5.668, "alpha": 90.0, "beta": 90.0, "gamma": 90.0}, "bulk_modulus_at_fixed_shape_and_sites_GPa": 72, "unstrained_gap_eV": 0.96, "atoms": [{"element": "Ga", "neighbours_ang": "4 As at 2.454", "bader_charge_e": 0.78}, {"element": "As", "neighbours_ang": "4 Ga at 2.454", "bader_charge_e": -0.73}]}, "run_times": ["r²SCAN relaxation of the perfect crystal, in the DFT code (2 atoms): 9 s on 8 vCPUs (AMD EPYC).", "a search of paths of slip on the learned potential PET-MAD (8 atoms): 17 s on 16 vCPUs (Intel Xeon).", "r²SCAN single points of the perfect crystal, in the DFT code (14 atoms): 71 s on 8 vCPUs (AMD EPYC).", "r²SCAN relaxations and single points along a slip, in the DFT code, 2 runs (14 atoms): 128 to 702 s each on 16 vCPUs (AMD EPYC).", "HSE06 single points on r²SCAN's structures, in the DFT code (14 atoms): 275 s on 16 vCPUs (AMD EPYC).", "PBEsol search for the perfect crystal's volume, in the DFT code (2 atoms): 3 s on 8 vCPUs (AMD EPYC).", "PBEsol single points on r²SCAN's structures, in the DFT code (14 atoms): 79 s on 16 vCPUs (AMD EPYC).", "LDA search for the perfect crystal's volume, in the DFT code (2 atoms): 4 s on 8 vCPUs (AMD EPYC).", "LDA single points on r²SCAN's structures, in the DFT code (14 atoms): 70 s on 16 vCPUs (AMD EPYC)."]}